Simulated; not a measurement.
{"property": "nucleation of a metal on a surface: a small cluster, flat against heaped", "metal": "Zn", "atoms": 5, "substrate": "W(110)", "series": ["Zn clusters on W(110), by the number of atoms", "Clusters of 5 atoms on W(110), by the metal", "Clusters of 5 Zn atoms, by the substrate"], "slab": "The slab was cut from the bulk crystal, and its lowest 48 atoms are held. Its cell has 96 atoms.", "method": "Plane-wave PAW DFT, with a dipole correction, a 3×3 k-mesh and 0.15 eV of Gaussian smearing, from which the energies are extrapolated to none. r²SCAN+rVV10 (cutoff 450 eV) chose the structures. RPBE (420 eV) and PBEsol (420 eV) relaxed those again wherever they give a value, with no wider search. Each of these has its own lattice constant. In the DFT code each final energy had a search for lower electronic states with collinear spins, which doesn't try every magnetic order. There is no spin–orbit, zero-point or thermal term, and no vibrations were calculated. The free atom is in each method's lowest state, which needn't be the real atom's.", "search": "The learned potentials PET-MAD-S v1.6.0 and PET-OMat-S v1.0.0 (with D3) relaxed 200 random, grown and altered starts, and any that split or came within 4.3 Å of its periodic image was dropped. r²SCAN+rVV10 at 450 eV on a 2×2 k-mesh shifted off Γ began to relax 18 of their low structures, and went on with 7, of which 3 had the full settings. A potential also chose some of the relaxations' steps, but every structure here ends on DFT's own forces (at most 0.06 eV/Å, or 0.08 in the other relaxed methods).", "definitions": "A cluster is heaped if an atom sits on top of others, or stands over 1.2 Å above one and clearly further from the slab, so an upright one counts. Any other is called flat, and can be tilted, puckered or even three-dimensional. Either may be a saddle. One under which a bond of the slab has parted counts apart, as reacted. Reactions, alloying and defects weren't searched for. But for their difference, the energies are of the lower of flat and heaped, and a positive binding is a gain.", "known_errors": "This method missed our own marks against measurements. In r²SCAN+rVV10, dimers' binding on metals had a median error of 47% (0.09 eV; always guessing the measured median gives 34%), too strong in 6 of 14, with the right sign in 10 of 11 changes over 0.1 eV. Lone atoms' binding, nearly all on metals, had a median error of 26% (0.53 eV; always guessing the measured median gives 15%), too strong in 21 of 26, with the right sign in 48 of 62 changes over 0.1 eV. Whether the flat cluster of six is the lower gave the observed wetting in 50 of 59 pairs, and wrongly said 'wets' in 9 and 'does not wet' in 0, while guessing that metals alone are wetted gets 50. No nitride, silica or passivated face was among these. A search of twice the effort from another seed, on 25 random pairs of this sort, ended over 0.1 eV lower for 8 of 129 structures and as much higher for 1 (by at most 1.2 eV, or 11% of that one's binding against free atoms). It found 6 forms that the first hadn't, and missed 3. With a denser mesh (and a metal one layer thicker) or a wider sheet, the binding per atom of 12 clusters of four against free atoms moved by at most 0.09 eV (2%). Heaped less flat moved by at most 0.11 eV (10% of its mean size), but for one case whose new search missed the lowest heap, by 2.0 eV.", "energies_eV": {"heaped less flat, for the whole cluster (positive if flat is lower)": {"r²SCAN+rVV10": 1.08, "RPBE": 0.83, "PBEsol": 0.97}, "binding per atom, against lone adatoms": {"r²SCAN+rVV10": 0.23, "RPBE": 0.13, "PBEsol": 0.23}, "binding of the last atom, against a lone adatom": {"r²SCAN+rVV10": 0.36, "RPBE": 0.24, "PBEsol": 0.35}, "energy per atom over the bulk metal": {"r²SCAN+rVV10": -0.51, "RPBE": -0.52, "PBEsol": -0.47}, "binding per atom, against free atoms": {"r²SCAN+rVV10": 2.2, "RPBE": 1.26, "PBEsol": 2.06}, "binding against two clusters, of 3 and 2 atoms": {"r²SCAN+rVV10": 0.54, "RPBE": 0.35, "PBEsol": 0.51}}, "agreement_on_the_sign": {"heaped less flat, for the whole cluster (positive if flat is lower)": "all 3 methods agree", "binding per atom, against lone adatoms": "all 3 methods agree"}, "structures_in_r²SCAN+rVV10": {"surface_cell_ang": [[10.95, -7.74], [7.3, 10.33]], "flat": {"shape": "planar", "raised_atoms": 0, "distances_between_neighbours_ang": [2.62, 2.62, 2.68, 2.69, 2.71, 3.08, 3.17], "each_atom's_nearest_in_the_slab_ang": ["W 2.57, W 2.61", "W 2.59, W 2.61, W 2.95, W 2.98", "W 2.62, W 2.63, W 2.92", "W 2.58, W 2.58, W 2.96", "W 2.56, W 2.63, W 2.85"], "heights_over_the_clean_slab's_highest_atom_but_H_ang": [2.04, 2.02, 2.05, 2.01, 2.03], "largest_move_of_a_slab_atom_but_H_ang": 0.11, "bader_charge_e": -0.43, "atoms'_Hirshfeld_moments_muB": [0.0, 0.0, 0.0, 0.0, 0.0], "moment_of_the_cell_muB": 0.0, "work_function_eV": 4.6, "binding_within_the_cluster_lifted_off_and_frozen_eV": 0.86, "binding_of_that_frozen_cluster_to_the_slab_eV": 10.11, "distance_to_its_periodic_image_ang": 8.2, "atoms_from_its_middle_ang": ["Zn 1.09 -1.49 0.01", "Zn -1.58 -1.59 -0.01", "Zn 0.16 1.05 0.02", "Zn -2.46 0.95 -0.02", "Zn 2.78 1.08 0.00"], "nearest_slab_atoms_ang": ["W 2.07 -0.29 -2.04", "W -3.46 -0.38 -1.98", "W -1.52 2.36 -1.98", "W -0.68 -0.30 -2.07", "W -2.54 -2.94 -2.03", "W 0.18 -2.95 -1.96", "W 1.21 2.37 -1.99", "W 3.94 2.32 -2.01", "W -4.28 2.25 -1.94", "W 2.94 -2.89 -1.96", "W 4.80 -0.28 -1.98"]}, "heaped": {"shape": "three-dimensional", "raised_atoms": 1, "distances_between_neighbours_ang": [2.45, 2.45, 2.64, 2.64, 2.68, 2.68, 2.68, 2.68], "each_atom's_nearest_in_the_slab_ang": ["W 2.57, W 2.71, W 2.94, W 2.95", "W 3.83", "W 2.57, W 2.71, W 2.94, W 2.95", "W 2.62, W 2.62, W 2.97", "W 2.62, W 2.62, W 2.98"], "heights_over_the_clean_slab's_highest_atom_but_H_ang": [2.02, 3.76, 2.02, 2.09, 2.09], "largest_move_of_a_slab_atom_but_H_ang": 0.11, "bader_charge_e": -0.34, "atoms'_Hirshfeld_moments_muB": [0.0, 0.0, 0.0, 0.0, 0.0], "moment_of_the_cell_muB": 0.0, "work_function_eV": 4.69, "binding_within_the_cluster_lifted_off_and_frozen_eV": 1.14, "binding_of_that_frozen_cluster_to_the_slab_eV": 8.76, "distance_to_its_periodic_image_ang": 9.2, "atoms_from_its_middle_ang": ["Zn 1.00 1.41 -0.38", "Zn 0.00 0.00 1.36", "Zn -1.00 -1.41 -0.38", "Zn -1.67 1.18 -0.30", "Zn 1.67 -1.18 -0.30"], "nearest_slab_atoms_ang": ["W -1.88 -2.66 -2.44", "W 1.88 2.66 -2.44", "W 0.84 -2.63 -2.32", "W -2.77 -0.08 -2.32", "W -0.85 2.64 -2.32", "W 2.76 0.08 -2.32", "W 0.00 0.00 -2.46", "W 3.61 -2.55 -2.32", "W -3.61 2.56 -2.32"]}}, "lone_adatom": {"binding_against_the_free_atom_eV": {"r²SCAN+rVV10": 1.96, "RPBE": 1.13, "PBEsol": 1.83}, "in_r²SCAN+rVV10": {"each_atom's_nearest_in_the_slab_ang": ["W 2.57, W 2.57, W 2.94, W 2.95"], "heights_over_the_clean_slab's_highest_atom_but_H_ang": [1.97], "largest_move_of_a_slab_atom_but_H_ang": 0.06, "bader_charge_e": -0.04, "atoms'_Hirshfeld_moments_muB": [0.0], "moment_of_the_cell_muB": 0.0, "work_function_eV": 4.8}}, "free_atom's_unpaired_electrons": {"r²SCAN+rVV10": 0.0, "RPBE": 0.0, "PBEsol": 0.0}, "bulk_metal_cohesive_energy_eV": {"r²SCAN+rVV10": 1.69, "RPBE": 0.74, "PBEsol": 1.58}, "clean_slab_in_r²SCAN+rVV10": {"work_function_eV": 4.98}, "other_runs": "Those of the lone adatom, the clean slab and the other references are in this pair's record of two atoms, and each smaller cluster's in its own.", "run_times": ["search for a cluster's structures on the learned potential PET-MAD-S v1.6.0 (101 atoms): 511 s on 8 vCPUs (AMD EPYC).", "search for a cluster's structures on the learned potential PET-OMat-S v1.0.0 (101 atoms): 208 s on 8 vCPUs (Intel Xeon).", "r²SCAN+rVV10 points of a first look at a cluster (first steps chosen on PET-MAD-S v1.6.0, corrected to them), in the DFT code, 9 runs (101 atoms): 164 to 347 s each on 8 vCPUs (AMD EPYC, AMD EPYC 9755, Intel Xeon).", "r²SCAN+rVV10 points of a first look at a cluster (first steps chosen on PET-OMat-S v1.0.0, corrected to them), in the DFT code, 9 runs (101 atoms): 192 to 620 s each on 8 vCPUs (AMD EPYC, AMD EPYC 9755, Intel Xeon).", "r²SCAN+rVV10 points that relax a cluster (first steps chosen on PET-MAD-S v1.6.0, corrected to them), in the DFT code (101 atoms): 273 s on 8 vCPUs (AMD EPYC).", "r²SCAN+rVV10 points that relax a cluster, with the search for lower states (first steps chosen on PET-OMat-S v1.0.0, corrected to them), in the DFT code, 2 runs (101 atoms): 440 to 742 s each on 32 vCPUs (AMD EPYC).", "r²SCAN+rVV10 points that relax a cluster, with the search for lower states (first steps chosen on PET-MAD-S v1.6.0, corrected to them), in the DFT code (101 atoms): 1,184 s on 32 vCPUs (AMD EPYC 9755).", "RPBE points that relax a cluster, with the search for lower states (first steps chosen on PET-OMat-S v1.0.0, corrected to them), in the DFT code, 2 runs (101 atoms): 478 to 776 s each on 32 vCPUs (AMD EPYC 9755, Intel Xeon).", "PBEsol points that relax a cluster, with the search for lower states (first steps chosen on PET-OMat-S v1.0.0, corrected to them), in the DFT code, 2 runs (101 atoms): 317 to 473 s each on 32 vCPUs (AMD EPYC 9755, Intel Xeon).", "r²SCAN+rVV10 single points of a cluster lifted off its slab, with the search for lower states, in the DFT code, 2 runs (5 atoms): 98 to 103 s each on 8 vCPUs (AMD EPYC 9755)."]}